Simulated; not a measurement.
{"formula": "V3WSe8", "space_group": "Cm", "property": "altermagnetism and spin splitting", "method": {"name": "r²SCAN+rVV10", "program": "dft", "known_error": "Its classing of a given order agreed with a second analysis for all 137 antiferromagnets in our tests, so it is as sure as the calculated order and structure."}, "notes": ["The values leave out spin–orbit coupling.", "The remaining notes are on the crystal's structure and ground state.", "r²SCAN+rVV10 can choose the wrong magnetic order, or give one to a crystal that really has none."], "caution": "The crystal's structure or ground state is in some doubt; see the notes after the results.", "structure": {"cell": {"a": 12.991, "b": 3.32, "c": 11.542, "beta": 98.62}, "sites": [["V", "2a", 0, 0, 0], ["V", "2a", 0.0006, 0, 0.5057], ["V", "2a", 0.5, 0, 0.2512], ["W", "2a", 0.5004, 0, 0.7443], ["Se", "2a", 0.1225, 0, 0.3556], ["Se", "2a", 0.1263, 0, 0.8549], ["Se", "2a", 0.3736, 0, 0.5577], ["Se", "2a", 0.3769, 0, 0.0639], ["Se", "2a", 0.6234, 0, 0.1054], ["Se", "2a", 0.6279, 0, 0.601], ["Se", "2a", 0.8743, 0, 0.8119], ["Se", "2a", 0.878, 0, 0.3147]], "relaxed_in": "r²SCAN+rVV10", "starting_structure": "a guess, made by putting other elements into another crystal's structure, and relaxing or resizing it with learned potentials"}, "values": {"is_altermagnet": false, "largest_spin_moment_within_a_sphere_μB": 1.13}, "ground_state": {"method": "r²SCAN+rVV10", "program": "dft", "energy_above_hull_meV_per_atom": 21, "magnetic_order": "antiferromagnetic"}, "notes_on_the_results": {"notes": ["In the calculated order, spins are parallel out to 3.37 Å, and opposed in all of the V1–V2 pairs at 5.71 Å and in none of the V1–V3 pairs at 5.76 Å. An element's sites are numbered as they come in the structure. The real crystal's pattern can be another.", "It isn't an altermagnet, since a translation takes one spin's atoms to the other's, which makes the two spins' bands the same at every k-point. None of the orders that were searched is one.", "The remaining notes are on the crystal's structure and ground state.", "Calculated moments can open a gap as narrow as this crystal's in one that is really a metal, as r²SCAN's do in TaSe₂, though a real gap may also be wider."]}}